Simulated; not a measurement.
{"material": "C2/c SrAl₄O₇(100) on I-42d MgGeP₂(001)", "family": "junctions of semiconductors and insulators", "design": {"substrate": "MgGeP2", "film": "SrAl4O7", "fit": 1}, "method": "One abrupt interface between two stoichiometric slabs in vacuum, at 0 K, with the film strained to the substrate. Indices are on the axes of each space group's standard setting. Each crystal was relaxed beforehand in r²SCAN+rVV10 in VASP. The learned potential PET-MAD ranked its faces and endings, and with D3 chose the arrangement, and but for magnetic metals and some other magnets set the film's thinning and inner displacements and each slab's far face, which DFT holds as they are. r²SCAN+rVV10 in our DFT code (PAW, 480 eV, dipole correction) relaxed up to 6 Å on each side of the interface, and the same atoms of each slab alone, for up to three pairs of endings. The values are those of the pair with the highest work of separation less the cost of its two cuts, which is the potential's less what the bare slabs gain in DFT. Band edges are those of the unstrained bulk crystals in HSE06, plus any spin–orbit shift from r²SCAN in VASP, lined up by the atoms' potentials in each slab's middle, and followed to the interface along any field there.", "check_against_measurements": {"summary": "The valence offsets were compared with published measurements on 103 pairs, whatever face was measured, and the conduction offsets on 40, many of them derived from measured gaps. They were 0.91 and 0.93 eV off (root mean square). Half of the valence offsets were within 0.38 eV, but 19 missed by over 1 eV, and the worst by 3.9 eV. Sorted afterwards, those with a face that is said to be made neutral by a partly filled plane, or with a warning of a field, did no better than predicting no change, and those with a gap of over 6 eV were about 1.2 eV off. The work and the dipole are unchecked. About a fifth of the library was added after this comparison: most of its magnets, ordered alloys and semimetals, every crystal of over 24 atoms, and those with Pr, Nd or a noble gas.", "properties": {"valence offset": {"bar": "missed, with a mean error in a change of 0.92 eV, against a bar of 0.35 and 1.76 for predicting no change", "least_change_taken_as_resolved": "0.95 eV"}, "conduction offset": {"bar": "missed, with a mean error in a change of 0.70 eV, against a bar of 0.35 and 1.42 for predicting no change", "least_change_taken_as_resolved": "0.95 eV"}}}, "known_limit": "Our DFT code often warns that a k-mesh, which is shifted off Γ, lacks the crystal's symmetry. For 107 bulk crystals with that warning, the HSE06 gaps were within 0.1 eV of VASP's. Its effect on the slabs is untested.", "warnings": ["Nothing tests how far the two crystals would react in time, or whether this interface could be grown. Other faces, endings or oxygen contents can give very different values."], "caution": "Some of these results are doubtful; see the notes after them.", "substrate": {"formula": "MgGeP2", "space_group": "I-42d", "lattice_lengths_A": [5.746, 5.746, 10.588], "face": "(001)", "cells_in_the_ending": 1, "outer_planes_before_relaxing": "P, MgGe at 1.3 Å, P₂ at 2.6 Å (the cut goes through a plane of P₂, and leaves it partly filled, with P)", "on_the_relaxed_bare_face": "each element's outermost atom lies at a depth of 0.0 Å for P, 1.1 Å for Mg and 1.5 Å for Ge", "hse06_gap_eV": 2.09, "r2scan_rvv10_gap_without_spin_orbit_coupling_eV": 1.67, "spin_orbit_coupling_included": true, "bare_ionisation_energy_eV": 6.02, "bare_electron_affinity_eV": 3.94}, "film": {"formula": "SrAl4O7", "space_group": "C2/c", "lattice_lengths_A": [13.008, 9.011, 5.534], "face": "(100)", "cells_in_the_ending": 1, "outer_planes_before_relaxing": "SrO, Al₂O₄ at 1.5 Å, Al₂O₂ at 2.2 Å (the cut goes through a plane of Sr₂O₂, and leaves it partly filled, with SrO)", "on_the_relaxed_bare_face": "each element's outermost atom lies at a depth of 0.0 Å for O, 0.3 Å for Sr and 1.1 Å for Al", "note": "The lattice lengths are the unstrained crystal's, and the bare levels the strained film's.", "hse06_gap_eV": 5.59, "r2scan_rvv10_gap_without_spin_orbit_coupling_eV": 4.42, "spin_orbit_coupling_included": true, "bare_ionisation_energy_eV": 6.14, "bare_electron_affinity_eV": 0.55}, "fit": "2 cells of SrAl₄O₇(100) on 3 of MgGeP₂(001), with [001] along [100], in 99.0 Å² and 228 atoms; the film is strained by +3.8% and −4.4% in the plane and +0.5% along its normal", "values": {"valence_offset_eV": -1.74, "conduction_offset_eV": 1.77, "work_of_separation_J_per_m2": 1.04, "shortest_distance_across_A": 1.82, "interface_dipole_eV": -1.61, "alignment": "straddling (type I), with the lower conduction edge in MgGeP₂ and the higher valence edge in MgGeP₂"}, "standard_errors": {}, "definitions": {"valence_offset_eV": "The film's valence edge less the substrate's.", "conduction_offset_eV": "The film's conduction edge less the substrate's.", "work_of_separation_J_per_m2": "The energy to part the interface into two relaxed slabs, with the film still strained.", "shortest_distance_across_A": "The shortest distance between an atom of the substrate and one of the film.", "interface_dipole_eV": "How far joining raises the film's levels against the substrate's, from where a common vacuum level puts them."}, "search": ["the learned potential PET-MAD, with D3's dispersion, relaxed 32 placings, and has a work of separation of 1.15 J/m² for this one", "MgGeP₂ ends, before relaxing and in one cell of its face, in P, MgGe at 1.3 Å, P₂ at 2.6 Å (the cut goes through a plane of P₂, and leaves it partly filled, with P)", "SrAl₄O₇ ends, before relaxing and in one cell of its face, in SrO, Al₂O₄ at 1.5 Å, Al₂O₂ at 2.2 Å (the cut goes through a plane of Sr₂O₂, and leaves it partly filled, with SrO)"], "other_endings": [], "bonding": "shortest distance across 1.82 Å (O–Ge, the film's atom first); contacts within 1.17 times their covalent radii and 0.7 Å of both atoms' shortest: O–Ge 1.0 per nm² at 1.82 Å, O–Mg 5.0 per nm² at 2.00–2.13 Å, Al–P 2.0 per nm² at 2.34–2.48 Å, Al–Mg 2.0 per nm² at 2.74–2.76 Å, Sr–P 2.0 per nm² at 3.31–3.38 Å, Sr–Mg 1.0 per nm² at 3.51 Å, Sr–Ge 1.0 per nm² at 3.57 Å", "structure": {"cell_A": [[5.746, 0.0, 0.0], [0.0, 17.237, 0.0], [0.0, 0.0, 50.4]], "symbols": "P Mg Ge P P Mg Ge P P Mg Ge P P Mg Ge P P Mg Ge P P Mg Ge P P Mg Ge P P Mg Ge P P Mg Ge P P Mg Ge P P Mg Ge P P Mg Ge P P Mg Ge P P Mg Ge P P Mg Ge P P Mg Ge P P Mg Ge P P Mg Ge P P Mg Ge P P Mg Ge P P Mg Ge P Sr O O O Al Al O O Al Al O O O O Al Al O O Al Al O O Sr Sr O O O O Al Al O O Al Al O O O O Al Al O O Al Al O O Sr Sr O O O O Al Al O O Al Al O O O O Al Al O O Al Al O O Sr O Sr O O O Al Al O O Al Al O O O O Al Al O O Al Al O O Sr Sr O O O O Al Al O O Al Al O O O O Al Al O O Al Al O O Sr Sr O O O O Al Al O O Al Al O O O O Al Al O O Al Al O O Sr O", "substrate_atoms": 84, "positions_from_the_learned_potential_A": [[1.78, 5.03, 6.59], [2.58, 3.06, 7.88], [0.43, 16.91, 8.24], [1.27, 1.48, 9.38], [4.48, 4.21, 9.27], [2.94, 0.01, 10.62], [5.73, 2.87, 10.73], [4.31, 1.6, 12.03], [1.46, 4.16, 11.99], [0.0, 0.0, 13.33], [2.87, 2.87, 13.33], [4.14, 4.31, 14.66], [1.61, 1.44, 14.66], [0.0, 2.87, 15.98], [2.87, 0.0, 15.98], [1.44, 4.48, 17.31], [4.31, 1.26, 17.31], [2.87, 2.87, 18.63], [0.0, 0.0, 18.63], [1.15, 1.52, 20.03], [4.3, 4.4, 19.98], [3.04, 0.08, 20.99], [5.47, 2.94, 21.32], [4.19, 1.48, 22.75], [1.09, 4.01, 22.89], [3.76, 0.02, 25.12], [1.99, 1.96, 22.89], [1.21, 0.13, 24.13], [1.78, 10.77, 6.59], [2.58, 8.8, 7.88], [0.43, 5.41, 8.24], [1.27, 7.23, 9.38], [4.48, 9.96, 9.27], [2.94, 5.75, 10.62], [5.73, 8.61, 10.73], [4.31, 7.34, 12.03], [1.46, 9.91, 11.99], [0.0, 5.75, 13.33], [2.87, 8.62, 13.33], [4.14, 10.06, 14.66], [1.61, 7.18, 14.66], [0.0, 8.62, 15.98], [2.87, 5.75, 15.98], [1.44, 10.23, 17.31], [4.31, 7.01, 17.31], [2.87, 8.62, 18.63], [0.0, 5.75, 18.63], [1.37, 7.07, 19.96], [4.57, 9.99, 19.88], [2.7, 5.64, 21.64], [0.09, 8.56, 21.16], [4.44, 7.32, 22.46], [1.51, 9.77, 22.54], [5.39, 7.33, 24.78], [2.81, 8.31, 23.74], [1.92, 6.49, 24.62], [1.78, 16.52, 6.59], [2.58, 14.55, 7.88], [0.43, 11.16, 8.24], [1.27, 12.97, 9.38], [4.48, 15.7, 9.27], [2.94, 11.5, 10.62], [5.73, 14.36, 10.73], [4.31, 13.09, 12.03], [1.46, 15.65, 11.99], [0.0, 11.49, 13.33], [2.87, 14.36, 13.33], [4.14, 15.8, 14.66], [1.61, 12.93, 14.66], [0.0, 14.36, 15.98], [2.87, 11.49, 15.98], [1.44, 15.97, 17.31], [4.31, 12.75, 17.31], [2.87, 14.36, 18.63], [0.0, 11.49, 18.63], [1.26, 12.91, 20.11], [4.53, 15.76, 19.86], [3.0, 11.35, 21.16], [0.03, 14.54, 21.33], [4.23, 13.18, 22.45], [1.67, 15.91, 22.54], [0.59, 12.0, 22.85], [2.88, 14.4, 23.81], [1.62, 12.92, 24.88], [1.5, 12.51, 43.53], [2.51, 10.31, 43.81], [5.62, 13.96, 42.57], [2.59, 14.54, 42.73], [3.86, 10.49, 42.55], [1.43, 0.82, 42.7], [3.52, 12.13, 42.21], [0.59, 16.63, 42.88], [3.99, 13.79, 42.02], [1.07, 15.18, 42.14], [5.74, 10.54, 42.1], [2.89, 0.69, 41.63], [4.08, 14.21, 40.3], [1.2, 15.11, 40.31], [0.01, 10.93, 40.21], [2.87, 0.8, 39.9], [0.57, 12.48, 39.7], [3.34, 16.61, 39.09], [5.69, 14.07, 39.5], [2.78, 15.04, 39.41], [4.18, 10.54, 39.52], [1.25, 1.28, 39.48], [5.38, 17.17, 37.92], [2.5, 11.77, 37.92], [5.37, 14.71, 37.92], [2.5, 14.23, 37.92], [3.74, 1.18, 36.37], [0.87, 10.52, 36.38], [2.17, 14.96, 36.38], [5.04, 13.98, 36.38], [1.53, 16.55, 36.36], [4.41, 12.4, 36.36], [2.13, 0.81, 35.78], [5.0, 10.9, 35.78], [3.78, 14.98, 35.54], [0.91, 13.97, 35.54], [2.22, 1.04, 34.01], [5.1, 10.67, 34.01], [3.88, 15.2, 33.77], [1.01, 13.74, 33.77], [4.47, 16.7, 33.19], [1.6, 12.24, 33.19], [3.84, 1.05, 33.17], [0.97, 10.65, 33.17], [2.27, 14.83, 33.17], [5.14, 14.11, 33.18], [3.51, 12.86, 31.63], [0.63, 16.08, 31.64], [3.5, 10.4, 31.63], [0.63, 1.3, 31.63], [1.53, 14.26, 29.94], [4.44, 14.76, 29.99], [0.25, 10.58, 30.08], [3.18, 1.1, 30.08], [5.34, 12.17, 29.97], [2.47, 16.78, 30.06], [5.71, 13.73, 29.38], [2.87, 15.25, 29.41], [1.85, 10.43, 29.28], [4.79, 1.09, 29.22], [5.68, 14.03, 27.52], [2.86, 15.14, 27.6], [2.0, 10.88, 27.57], [4.91, 1.05, 27.46], [2.57, 12.53, 27.68], [5.16, 16.75, 26.76], [1.7, 13.86, 27.03], [4.47, 15.2, 26.81], [0.35, 10.7, 27.01], [3.37, 1.4, 26.62], [4.45, 12.08, 25.93], [3.94, 15.2, 25.08], [1.5, 3.89, 43.53], [2.51, 1.69, 43.81], [5.62, 5.34, 42.57], [2.59, 5.92, 42.73], [3.86, 1.87, 42.55], [1.43, 9.44, 42.7], [3.52, 3.51, 42.21], [0.59, 8.01, 42.88], [3.99, 5.17, 42.02], [1.07, 6.56, 42.14], [5.74, 1.92, 42.1], [2.89, 9.31, 41.63], [4.08, 5.59, 40.3], [1.2, 6.49, 40.31], [0.01, 2.31, 40.21], [2.87, 9.42, 39.9], [0.57, 3.86, 39.7], [3.34, 8.0, 39.09], [5.69, 5.45, 39.5], [2.78, 6.42, 39.41], [4.18, 1.92, 39.52], [1.25, 9.9, 39.48], [5.38, 8.55, 37.92], [2.5, 3.16, 37.92], [5.37, 6.09, 37.92], [2.5, 5.61, 37.92], [3.74, 9.8, 36.37], [0.87, 1.9, 36.38], [2.17, 6.34, 36.38], [5.04, 5.36, 36.38], [1.53, 7.93, 36.36], [4.41, 3.78, 36.36], [2.13, 9.43, 35.78], [5.0, 2.28, 35.78], [3.78, 6.36, 35.54], [0.91, 5.35, 35.54], [2.22, 9.66, 34.01], [5.1, 2.05, 34.01], [3.88, 6.58, 33.77], [1.01, 5.12, 33.77], [4.47, 8.09, 33.19], [1.6, 3.62, 33.19], [3.84, 9.67, 33.17], [0.97, 2.03, 33.17], [2.27, 6.21, 33.17], [5.14, 5.49, 33.18], [3.51, 4.24, 31.63], [0.63, 7.47, 31.64], [3.5, 1.78, 31.63], [0.63, 9.92, 31.63], [1.95, 5.43, 30.2], [4.82, 6.19, 30.13], [0.36, 2.03, 30.07], [3.17, 9.61, 30.14], [5.46, 3.6, 30.03], [2.59, 8.01, 30.26], [0.36, 5.12, 29.56], [3.18, 6.55, 29.63], [1.96, 2.06, 29.13], [4.76, 9.54, 29.25], [0.56, 5.58, 27.84], [3.3, 6.39, 27.87], [2.03, 2.38, 27.32], [4.89, 9.5, 27.46], [2.57, 3.92, 26.74], [5.33, 8.02, 26.69], [2.09, 5.57, 26.85], [4.9, 6.39, 27.12], [0.35, 2.17, 26.87], [3.37, 10.1, 26.83], [4.6, 3.45, 25.27], [4.76, 5.67, 25.57]], "relaxed_positions_A": [[1.78, 5.03, 6.59], [2.58, 3.06, 7.88], [0.43, 16.91, 8.24], [1.27, 1.48, 9.38], [4.48, 4.21, 9.27], [2.94, 0.01, 10.62], [5.73, 2.87, 10.73], [4.31, 1.6, 12.03], [1.46, 4.16, 11.99], [0.0, 0.0, 13.33], [2.87, 2.87, 13.33], [4.14, 4.31, 14.66], [1.61, 1.44, 14.66], [0.0, 2.87, 15.98], [2.87, 0.0, 15.98], [1.44, 4.48, 17.31], [4.31, 1.26, 17.31], [2.87, 2.87, 18.63], [0.0, 0.0, 18.63], [1.12, 1.54, 19.99], [4.25, 4.45, 20.03], [3.0, 0.11, 20.95], [5.43, 2.94, 21.29], [4.15, 1.47, 22.74], [1.04, 4.03, 22.86], [3.63, -0.02, 25.18], [1.96, 1.99, 22.94], [1.14, 0.09, 24.05], [1.78, 10.77, 6.59], [2.58, 8.8, 7.88], [0.43, 5.41, 8.24], [1.27, 7.23, 9.38], [4.48, 9.96, 9.27], [2.94, 5.75, 10.62], [5.73, 8.61, 10.73], [4.31, 7.34, 12.03], [1.46, 9.91, 11.99], [0.0, 5.75, 13.33], [2.87, 8.62, 13.33], [4.14, 10.06, 14.66], [1.61, 7.18, 14.66], [0.0, 8.62, 15.98], [2.87, 5.75, 15.98], [1.44, 10.23, 17.31], [4.31, 7.01, 17.31], [2.87, 8.62, 18.63], [0.0, 5.75, 18.63], [1.43, 7.03, 19.95], [4.62, 9.95, 19.87], [2.71, 5.86, 21.95], [0.21, 8.54, 21.18], [4.61, 7.37, 22.58], [1.68, 9.71, 22.53], [5.91, 7.19, 24.75], [3.38, 8.79, 24.04], [2.6, 6.59, 24.64], [1.78, 16.52, 6.59], [2.58, 14.55, 7.88], [0.43, 11.16, 8.24], [1.27, 12.97, 9.38], [4.48, 15.7, 9.27], [2.94, 11.5, 10.62], [5.73, 14.36, 10.73], [4.31, 13.09, 12.03], [1.46, 15.65, 11.99], [0.0, 11.49, 13.33], [2.87, 14.36, 13.33], [4.14, 15.8, 14.66], [1.61, 12.93, 14.66], [0.0, 14.36, 15.98], [2.87, 11.49, 15.98], [1.44, 15.97, 17.31], [4.31, 12.75, 17.31], [2.87, 14.36, 18.63], [0.0, 11.49, 18.63], [1.28, 12.94, 20.06], [4.52, 15.77, 19.86], [2.99, 11.31, 21.12], [0.04, 14.52, 21.31], [4.24, 13.16, 22.39], [1.7, 15.89, 22.5], [0.5, 11.77, 22.84], [2.86, 14.33, 23.78], [1.47, 12.96, 24.82], [1.44, 12.46, 43.52], [2.46, 10.26, 43.8], [5.57, 13.91, 42.56], [2.53, 14.49, 42.72], [3.81, 10.44, 42.55], [1.37, 0.77, 42.69], [3.47, 12.08, 42.2], [0.53, 16.58, 42.87], [3.93, 13.74, 42.02], [1.01, 15.13, 42.13], [5.68, 10.49, 42.09], [2.84, 0.64, 41.62], [4.02, 14.16, 40.29], [1.14, 15.06, 40.3], [-0.05, 10.88, 40.21], [2.82, 0.75, 39.89], [0.51, 12.43, 39.69], [3.28, 16.56, 39.08], [5.64, 14.02, 39.5], [2.72, 14.99, 39.4], [4.13, 10.49, 39.51], [1.19, 1.23, 39.47], [5.32, 17.12, 37.91], [2.44, 11.72, 37.91], [5.32, 14.66, 37.91], [2.45, 14.18, 37.91], [3.69, 1.13, 36.37], [0.81, 10.47, 36.37], [2.11, 14.91, 36.38], [4.98, 13.93, 36.37], [1.48, 16.5, 36.36], [4.35, 12.35, 36.36], [2.07, 0.76, 35.77], [4.94, 10.84, 35.77], [3.73, 14.93, 35.54], [0.85, 13.92, 35.54], [2.17, 0.99, 34.0], [5.04, 10.62, 34.0], [3.83, 15.15, 33.77], [0.95, 13.69, 33.77], [4.41, 16.65, 33.18], [1.54, 12.19, 33.18], [3.78, 1.0, 33.16], [0.91, 10.6, 33.16], [2.21, 14.78, 33.17], [5.08, 14.06, 33.17], [3.45, 12.81, 31.63], [0.57, 16.03, 31.63], [3.45, 10.35, 31.63], [0.58, 1.25, 31.63], [1.5, 14.2, 29.93], [4.4, 14.72, 29.99], [0.21, 10.54, 30.09], [3.12, 1.07, 30.06], [5.28, 12.13, 29.99], [2.42, 16.74, 30.05], [5.67, 13.69, 29.37], [2.83, 15.21, 29.39], [1.82, 10.49, 29.33], [4.73, 1.05, 29.21], [5.67, 14.02, 27.53], [2.83, 15.07, 27.57], [1.93, 10.82, 27.6], [4.82, 1.04, 27.44], [2.54, 12.46, 27.56], [5.02, 16.73, 26.72], [1.66, 13.81, 26.99], [4.44, 15.13, 26.78], [0.28, 10.65, 27.04], [3.27, 1.41, 26.62], [4.28, 11.8, 25.75], [3.87, 15.16, 25.05], [1.44, 3.84, 43.52], [2.46, 1.64, 43.8], [5.57, 5.29, 42.56], [2.53, 5.87, 42.72], [3.81, 1.82, 42.55], [1.37, 9.39, 42.69], [3.47, 3.46, 42.2], [0.53, 7.96, 42.87], [3.93, 5.12, 42.02], [1.01, 6.51, 42.13], [5.68, 1.87, 42.09], [2.84, 9.26, 41.62], [4.02, 5.54, 40.29], [1.14, 6.44, 40.3], [-0.05, 2.26, 40.21], [2.82, 9.37, 39.89], [0.51, 3.81, 39.69], [3.28, 7.95, 39.08], [5.64, 5.4, 39.5], [2.72, 6.37, 39.4], [4.13, 1.87, 39.51], [1.19, 9.85, 39.47], [5.32, 8.5, 37.91], [2.44, 3.11, 37.91], [5.32, 6.04, 37.91], [2.45, 5.56, 37.91], [3.69, 9.75, 36.37], [0.81, 1.85, 36.37], [2.11, 6.29, 36.38], [4.98, 5.31, 36.37], [1.48, 7.88, 36.36], [4.35, 3.73, 36.36], [2.07, 9.38, 35.77], [4.94, 2.23, 35.77], [3.73, 6.31, 35.54], [0.85, 5.3, 35.54], [2.17, 9.61, 34.0], [5.04, 2.0, 34.0], [3.83, 6.53, 33.77], [0.95, 5.07, 33.77], [4.41, 8.04, 33.18], [1.54, 3.57, 33.18], [3.78, 9.62, 33.16], [0.91, 1.98, 33.16], [2.21, 6.16, 33.17], [5.08, 5.44, 33.17], [3.45, 4.19, 31.63], [0.57, 7.42, 31.63], [3.45, 1.73, 31.63], [0.58, 9.87, 31.63], [1.85, 5.39, 30.3], [4.66, 6.11, 30.25], [0.3, 1.99, 30.06], [3.12, 9.55, 30.12], [5.39, 3.56, 30.05], [2.48, 7.98, 30.14], [0.25, 5.11, 29.66], [3.07, 6.47, 29.57], [1.89, 2.03, 29.12], [4.75, 9.46, 29.28], [0.52, 5.78, 28.08], [3.26, 6.22, 27.81], [1.92, 2.4, 27.3], [4.85, 9.4, 27.47], [2.41, 3.94, 26.68], [5.29, 7.97, 26.6], [1.77, 5.57, 26.74], [4.88, 6.36, 27.1], [0.25, 2.16, 26.84], [3.29, 9.97, 26.96], [4.47, 3.58, 25.28], [5.68, 5.49, 25.77]], "largest_force_eV_per_A": 0.05}, "notes_on_the_results": {"warnings": ["MgGeP₂'s bare levels, and so the dipole, are those of its partly filled plane, and may be far from a real surface's. So may the line-up, where the crystals hardly bond.", "SrAl₄O₇'s bare levels, and so the dipole, are those of its partly filled plane, and may be far from a real surface's. So may the line-up, where the crystals hardly bond.", "The joined cell has rearranged, moving an atom of Mg in MgGeP₂ by 2.5 Å and an atom of O in SrAl₄O₇ by 1.3 Å, and another search could end elsewhere."]}, "run_times": ["structure search with the learned potential PET-MAD and D3 (228 atoms): 1,059 s on 16 vCPUs (AMD EPYC).", "r²SCAN+rVV10 potentials and edges of a bulk crystal in our DFT code, 2 runs (8 to 24 atoms): 5 to 6 s each on 16 vCPUs (AMD EPYC).", "HSE06 band edges of a bulk crystal in our DFT code, 2 runs (8 to 24 atoms): 10 to 15 s each on 16 vCPUs (AMD EPYC).", "r²SCAN+rVV10 relaxation of a slab in our DFT code, 3 runs (84 to 228 atoms): 124 to 2,886 s each on 16 vCPUs (AMD EPYC, Intel Xeon).", "r²SCAN+rVV10 single point of a slab in our DFT code, 3 runs (84 to 228 atoms): 55 to 380 s each on 16 vCPUs (AMD EPYC, Intel Xeon)."]}